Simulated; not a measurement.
{"formula": "AuBr2", "space_group": "P-1", "property": "Bader charges", "method": {"name": "r²SCAN+rVV10, with Bader's analysis of the density", "program": "our DFT code", "known_error": "In our tests on over 100 crystals, our DFT code's and VASP's mean charges of an element differed by 0.01 e in the median, and by about 0.3 e at most, in perchlorates, where our DFT code's match a calculation with all the electrons."}, "notes": ["Sites are numbered by element in the order of the structure's list, and are given only where an element's atoms differ by 0.05 e or more.", "A Bader charge is not an oxidation state: in a salt it's usually smaller, and in an alloy it also counts how the atoms share the space.", "Our own script averages the atoms' charges, and gives any maximum of the density on a bond between two like atoms of a non-metal or metalloid to those atoms.", "The values leave out spin–orbit coupling."], "caution": "The crystal's structure or ground state is in some doubt; see the notes after the results.", "values": {"mean_charges_e": {"Au": 0.41, "Br": -0.21}, "charges_of_unlike_sites_e": {"Au1": 0.32, "Au2": 0.5, "Br1": -0.23, "Br2": -0.27, "Br3": -0.15, "Br4": -0.17}, "mean_basin_volumes_Å3": {"Au": 22.0, "Br": 31.3}}, "structure": {"cell": {"a": 6.916, "b": 7.201, "c": 7.234, "alpha": 70.55, "beta": 92.26, "gamma": 92.49}, "sites": [["Au", "2i", 0.0034, 0.2314, 0.4814], ["Au", "2i", 0.2574, 0.8848, 0.942], ["Br", "2i", 0.1894, 0.5751, 0.2113], ["Br", "2i", 0.2249, 0.0741, 0.1641], ["Br", "2i", 0.2968, 0.6917, 0.7182], ["Br", "2i", 0.3151, 0.2003, 0.6571]], "relaxed_in": "r²SCAN+rVV10", "starting_structure": "a guess, made by putting other elements into another crystal's structure, and relaxing or resizing it with learned potentials"}, "ground_state": {"method": "r²SCAN+rVV10", "program": "our DFT code", "energy_above_hull_meV_per_atom": 2, "magnetic_order": "none"}, "notes_on_the_results": {"notes": ["The remaining notes are on the crystal's structure and ground state.", "Learned potentials relaxed some other structures of this formula and put them higher, and DFT didn't calculate them, so one may still be lower.", "In our tests on compounds of Rh, Ir, Pd, Pt or Au with oxygen or a halogen, so narrow a gap in r²SCAN+rVV10 was typically 45 to 65% narrower than HSE06's, which may itself be too wide."]}, "run_times": {"this_property": ["Our DFT code, r²SCAN+rVV10 single point with Bader charges (12 atoms, 120 k-points): 12 s on 16 vCPUs (AMD EPYC)."]}}